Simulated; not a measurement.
{"material": "P4/nmm LaOF(100) on Aea2 Si₂CN₄(100)", "family": "junctions of semiconductors and insulators", "design": {"substrate": "Si2CN4", "film": "LaOF", "fit": 1}, "method": "One abrupt interface between two stoichiometric slabs in vacuum, at 0 K, with the film strained to the substrate. Indices are on the axes of each space group's standard setting. Each crystal was relaxed beforehand in r²SCAN+rVV10 in VASP. The learned potential PET-MAD ranked its faces and endings, and with D3 chose the arrangement, and but for magnetic metals and some other magnets set the film's thinning and inner displacements and each slab's far face, which DFT holds as they are. r²SCAN+rVV10 in our DFT code (PAW, 480 eV, dipole correction) relaxed up to 6 Å on each side of the interface, and the same atoms of each slab alone, for up to three pairs of endings. The values are those of the pair with the highest work of separation less the cost of its two cuts, which is the potential's less what the bare slabs gain in DFT. Band edges are those of the unstrained bulk crystals in HSE06, plus any spin–orbit shift from r²SCAN in VASP, lined up by the atoms' potentials in each slab's middle, and followed to the interface along any field there.", "check_against_measurements": {"summary": "The valence offsets were compared with published measurements on 103 pairs, whatever face was measured, and the conduction offsets on 40, many of them derived from measured gaps. They were 0.91 and 0.93 eV off (root mean square). Half of the valence offsets were within 0.38 eV, but 19 missed by over 1 eV, and the worst by 3.9 eV. Sorted afterwards, those with a face that is said to be made neutral by a partly filled plane, or with a warning of a field, did no better than predicting no change, and those with a gap of over 6 eV were about 1.2 eV off. The work and the dipole are unchecked. About a fifth of the library was added after this comparison: most of its magnets, ordered alloys and semimetals, every crystal of over 24 atoms, and those with Pr, Nd or a noble gas.", "properties": {"valence offset": {"bar": "missed, with a mean error in a change of 0.92 eV, against a bar of 0.35 and 1.76 for predicting no change", "least_change_taken_as_resolved": "0.95 eV"}, "conduction offset": {"bar": "missed, with a mean error in a change of 0.70 eV, against a bar of 0.35 and 1.42 for predicting no change", "least_change_taken_as_resolved": "0.95 eV"}}}, "known_limit": "Our DFT code often warns that a k-mesh, which is shifted off Γ, lacks the crystal's symmetry. For 107 bulk crystals with that warning, the HSE06 gaps were within 0.1 eV of VASP's. Its effect on the slabs is untested.", "warnings": ["Nothing tests how far the two crystals would react in time, or whether this interface could be grown. Other faces, endings or oxygen contents can give very different values."], "caution": "Some of these results are doubtful; see the notes after them.", "substrate": {"formula": "Si2CN4", "space_group": "Aea2", "lattice_lengths_A": [5.447, 13.937, 4.835], "face": "(100)", "cells_in_the_ending": 1, "outer_planes_before_relaxing": "SiN, CN₂ at 0.7 Å, SiN at 1.3 Å, SiN at 2.8 Å", "on_the_relaxed_bare_face": "each element's outermost atom lies at a depth of 0.0 Å for N, 0.4 Å for C and 0.5 Å for Si", "hse06_gap_eV": 5.77, "r2scan_rvv10_gap_without_spin_orbit_coupling_eV": 4.9, "spin_orbit_coupling_included": false, "bare_ionisation_energy_eV": 7.69, "bare_electron_affinity_eV": 1.92}, "film": {"formula": "LaOF", "space_group": "P4/nmm", "lattice_lengths_A": [4.059, 4.059, 5.797], "face": "(100)", "cells_in_the_ending": 1, "outer_planes_before_relaxing": "LaOF, LaOF at 2.0 Å", "on_the_relaxed_bare_face": "each element's outermost atom lies at a depth of 0.0 Å for O, 0.0 Å for F and 0.1 Å for La", "note": "The lattice lengths are the unstrained crystal's, and the bare levels the strained film's.", "hse06_gap_eV": 6.39, "r2scan_rvv10_gap_without_spin_orbit_coupling_eV": 5.02, "spin_orbit_coupling_included": true, "bare_ionisation_energy_eV": 5.85, "bare_electron_affinity_eV": -0.55}, "fit": "4 cells of LaOF(100) on 3 of Si₂CN₄(100), with [01-1] along [011], in 101.1 Å² and 255 atoms; the film is strained by +4.9% and +2.4% in the plane and −3.0% along its normal", "values": {"valence_offset_eV": -0.74, "conduction_offset_eV": -0.12, "work_of_separation_J_per_m2": 1.61, "shortest_distance_across_A": 1.62, "interface_dipole_eV": -2.58, "alignment": "between types I and II, as the two conduction edges are nearly level"}, "standard_errors": {}, "definitions": {"valence_offset_eV": "The film's valence edge less the substrate's.", "conduction_offset_eV": "The film's conduction edge less the substrate's.", "work_of_separation_J_per_m2": "The energy to part the interface into two relaxed slabs, with the film still strained.", "shortest_distance_across_A": "The shortest distance between an atom of the substrate and one of the film.", "interface_dipole_eV": "How far joining raises the film's levels against the substrate's, from where a common vacuum level puts them."}, "search": ["the learned potential PET-MAD, with D3's dispersion, relaxed 32 placings, and has a work of separation of 1.65 J/m² for this one", "Si₂CN₄ ends, before relaxing and in one cell of its face, in SiN, CN₂ at 0.7 Å, SiN at 1.3 Å, SiN at 2.8 Å", "LaOF ends, before relaxing and in one cell of its face, in LaOF, LaOF at 2.0 Å"], "other_endings": [], "bonding": "shortest distance across 1.62 Å (O–Si, the film's atom first); contacts within 1.17 times their covalent radii and 0.7 Å of both atoms' shortest: O–Si 2.0 per nm² at 1.62–1.63 Å, F–Si 1.0 per nm² at 1.68 Å, La–N 5.9 per nm² at 2.53–3.09 Å, La–C 1.0 per nm² at 3.11 Å, La–Si 2.0 per nm² at 3.19–3.32 Å", "structure": {"cell_A": [[-2.418, 6.968, 0.0], [-12.088, -6.968, 0.0], [0.0, 0.0, 50.4]], "symbols": "N Si N C N Si N N Si N C N Si N N Si N C N Si N N Si N C N Si N N Si N C N Si N N Si N C N Si N N Si N C N Si N N Si N C N Si N N Si N C N Si N N Si N C N Si N N Si N C N Si N N Si N C N Si N N Si N C N Si N N Si N C N Si N N Si N C N Si N N Si N C N Si N N Si N C N Si N N Si N C N Si N N Si N C N Si N N Si N C N Si N N Si N C N Si N La O F La O F La O F La O F La O F La O F La O F La O F La O F La O F La O F La O F La O F La O F La O F La O F La O F La O F La O F La O F La O F La O F La O F La O F La O F La O F La O F La O F La O F La O F La O F La O F La O F La O F La O F La O F", "substrate_atoms": 147, "positions_from_the_learned_potential_A": [[-5.57, 2.68, 7.68], [-7.06, 2.33, 8.18], [-7.78, 0.84, 8.11], [-7.54, -0.37, 8.14], [-4.99, 5.42, 8.17], [-4.86, 3.79, 8.7], [-8.01, 3.5, 8.98], [-5.57, 3.74, 10.32], [-7.25, 4.1, 10.43], [-5.11, -1.2, 10.62], [-5.05, -0.04, 10.92], [-5.06, 1.13, 11.2], [-4.83, 2.79, 11.54], [-8.0, 3.19, 11.7], [-5.57, 3.17, 13.05], [-7.25, 2.82, 13.21], [-7.53, 1.2, 13.59], [-7.5, -0.0, 13.73], [-2.69, -1.2, 13.87], [-4.83, 4.15, 14.26], [-5.57, -3.17, 14.41], [-5.57, 3.8, 15.78], [-7.25, 4.15, 15.93], [-5.11, -1.2, 16.32], [-5.08, -0.0, 16.46], [-5.11, 1.2, 16.6], [-4.83, 2.82, 16.98], [-7.99, 3.17, 17.14], [-5.57, 3.17, 18.5], [-7.25, 2.82, 18.65], [-7.53, 1.2, 19.04], [-7.5, -0.0, 19.18], [-2.69, -1.2, 19.32], [-4.83, 4.15, 19.71], [-5.57, -3.17, 19.86], [-5.58, 3.79, 21.22], [-7.25, 4.15, 21.37], [-5.05, -1.19, 21.73], [-5.1, -0.0, 21.91], [-5.21, 1.18, 22.1], [-4.88, 2.79, 22.44], [-8.0, 3.22, 22.6], [-5.57, 3.18, 23.96], [-7.28, 3.14, 24.17], [-7.66, 1.56, 24.85], [-7.55, 0.36, 24.64], [-4.74, 5.56, 24.92], [-4.61, 3.8, 25.26], [-5.55, -2.76, 25.27], [-12.82, -4.29, 7.68], [-2.22, 2.33, 8.18], [-2.95, 0.84, 8.11], [-2.7, -0.37, 8.14], [-12.24, -1.54, 8.17], [-12.11, -3.18, 8.7], [-3.17, 3.5, 8.98], [-12.83, -3.23, 10.32], [-2.42, 4.1, 10.43], [-2.69, 5.76, 10.62], [-0.22, -0.04, 10.92], [-12.32, -5.84, 11.2], [-12.08, -4.18, 11.54], [-3.16, 3.19, 11.7], [-12.82, -3.8, 13.05], [-2.41, 2.82, 13.21], [-2.69, 1.2, 13.59], [-2.66, 0.0, 13.73], [-12.36, -1.2, 13.87], [-12.08, -2.82, 14.26], [-3.15, 3.8, 14.41], [-12.82, -3.17, 15.78], [-2.41, 4.15, 15.93], [-2.69, 5.77, 16.32], [-0.24, -0.0, 16.46], [-12.36, -5.77, 16.6], [-12.08, -4.15, 16.98], [-3.15, 3.17, 17.14], [-12.82, -3.8, 18.5], [-2.41, 2.82, 18.65], [-2.69, 1.2, 19.04], [-2.66, 0.0, 19.18], [-12.36, -1.2, 19.32], [-12.08, -2.82, 19.71], [-3.15, 3.8, 19.86], [-12.83, -3.2, 21.22], [-2.42, 4.11, 21.38], [-2.69, 5.74, 21.83], [-0.13, -0.04, 21.91], [-12.12, -5.81, 22.03], [-12.0, -4.16, 22.39], [-3.16, 3.05, 22.52], [-12.82, -3.78, 23.9], [-2.37, 2.62, 23.98], [-2.2, 0.89, 24.17], [-2.24, -0.28, 24.49], [-12.34, -0.93, 24.19], [-12.1, -2.51, 24.79], [-3.06, 3.23, 25.36], [-7.99, -4.29, 7.68], [-9.48, -4.64, 8.18], [-12.62, 0.84, 8.11], [-12.38, -0.37, 8.14], [-7.4, -1.54, 8.17], [-7.27, -3.18, 8.7], [-10.42, -3.47, 8.98], [-7.99, -3.23, 10.32], [-9.67, -2.87, 10.43], [-9.94, -1.2, 10.62], [-9.89, -0.04, 10.92], [-9.9, 1.13, 11.2], [-9.67, 2.79, 11.54], [-10.42, -3.78, 11.7], [-7.99, -3.8, 13.05], [-9.66, -4.15, 13.21], [-12.36, 1.2, 13.59], [-12.33, -0.0, 13.73], [-7.53, -1.2, 13.87], [-7.25, -2.82, 14.26], [-10.41, -3.17, 14.41], [-7.99, -3.17, 15.78], [-9.66, -2.82, 15.93], [-9.94, -1.2, 16.32], [-9.91, 0.0, 16.46], [-9.94, 1.2, 16.6], [-7.25, -4.15, 16.98], [-10.41, -3.8, 17.14], [-7.99, -3.8, 18.5], [-9.66, -4.15, 18.65], [-12.36, 1.2, 19.04], [-12.33, -0.0, 19.18], [-7.53, -1.2, 19.32], [-7.25, -2.82, 19.71], [-10.41, -3.17, 19.86], [-7.99, -3.15, 21.23], [-9.65, -2.72, 21.35], [-9.88, -1.06, 21.64], [-9.9, 0.1, 21.97], [-9.99, 1.25, 22.33], [-7.28, -4.05, 22.54], [-10.39, -3.65, 22.6], [-8.01, -3.54, 24.04], [-9.7, -3.83, 24.19], [-10.0, -5.51, 24.6], [-12.37, 0.28, 24.38], [-7.55, -0.83, 24.49], [-7.2, -2.41, 25.14], [-10.55, -2.86, 25.28], [-8.27, 2.4, 42.66], [-6.18, 3.51, 42.72], [-5.98, -1.83, 42.71], [-7.38, -0.82, 40.93], [-7.18, 1.63, 40.84], [-7.17, -3.59, 40.82], [-8.21, 2.36, 38.8], [-6.0, 3.39, 38.84], [-5.96, -1.86, 38.85], [-7.34, -0.87, 36.87], [-7.12, 1.6, 36.87], [-7.16, -3.6, 36.87], [-8.19, 2.37, 34.91], [-5.99, 3.39, 34.91], [-5.95, -1.87, 34.91], [-7.34, -0.87, 32.94], [-7.12, 1.6, 32.94], [-7.16, -3.6, 32.94], [-8.16, 2.37, 30.97], [-5.99, 3.42, 31.04], [-5.94, -1.88, 31.07], [-7.27, -0.93, 28.95], [-7.07, 1.78, 29.0], [-7.35, -3.68, 29.27], [-8.48, 2.5, 27.2], [-5.38, 3.66, 26.69], [-5.24, -2.4, 28.31], [-10.68, -1.08, 42.66], [-8.6, 0.03, 42.72], [-10.81, 1.65, 42.71], [-9.8, -4.31, 40.93], [-9.6, -1.85, 40.84], [-12.01, -0.11, 40.82], [-10.63, -1.13, 38.8], [-8.42, -0.09, 38.84], [-10.8, 1.63, 38.85], [-9.75, -4.35, 36.87], [-9.54, -1.89, 36.87], [-12.0, -0.12, 36.87], [-10.61, -1.11, 34.91], [-8.4, -0.09, 34.91], [-10.79, 1.62, 34.91], [-9.75, -4.35, 32.94], [-9.54, -1.89, 32.94], [-12.0, -0.12, 32.94], [-10.62, -1.16, 30.92], [-8.4, -0.14, 30.9], [-10.92, 1.49, 30.91], [-9.73, -4.42, 29.0], [-9.67, -2.01, 28.91], [-12.09, -0.29, 28.87], [-10.18, -0.99, 26.94], [-8.41, 0.16, 27.34], [-10.77, 1.49, 27.24], [-1.01, 2.4, 42.66], [-11.01, -3.46, 42.72], [-13.23, -1.83, 42.71], [-2.55, 6.15, 40.93], [-12.01, -5.34, 40.84], [-2.34, 3.37, 40.82], [-0.96, 2.36, 38.8], [-10.83, -3.57, 38.84], [-13.22, -1.86, 38.85], [-2.5, 6.1, 36.87], [-11.96, -5.37, 36.87], [-2.33, 3.37, 36.87], [-0.94, 2.37, 34.91], [-10.82, -3.57, 34.91], [-13.2, -1.87, 34.91], [-2.5, 6.1, 32.94], [-11.96, -5.37, 32.94], [-2.33, 3.37, 32.94], [-0.93, 2.38, 30.95], [-10.8, -3.62, 30.96], [-13.21, -1.91, 30.98], [-2.55, 6.13, 28.96], [-11.96, -5.21, 28.83], [-2.29, 3.46, 28.85], [-1.37, 2.11, 26.99], [-7.83, -2.51, 26.63], [-12.85, -2.35, 26.28], [-3.43, -1.08, 42.66], [-1.34, 0.03, 42.72], [-3.56, 1.65, 42.71], [-4.96, 2.66, 40.93], [-4.76, 5.11, 40.84], [-4.75, -0.11, 40.82], [-3.37, -1.13, 38.8], [-1.16, -0.09, 38.84], [-3.55, 1.63, 38.85], [-4.92, 2.62, 36.87], [-4.7, 5.08, 36.87], [-4.74, -0.12, 36.87], [-3.36, -1.11, 34.91], [-1.15, -0.09, 34.91], [-3.53, 1.62, 34.91], [-4.92, 2.62, 32.94], [-4.7, 5.08, 32.94], [-4.74, -0.12, 32.94], [-3.42, -1.14, 31.01], [-1.11, -0.05, 30.92], [-3.49, 1.73, 30.92], [-4.96, 2.7, 28.99], [-4.78, 5.11, 29.07], [-4.86, -0.01, 29.2], [-3.54, -1.06, 27.22], [-1.34, -0.07, 27.23], [-3.6, 1.38, 27.44]], "relaxed_positions_A": [[-5.57, 2.68, 7.68], [-7.06, 2.33, 8.18], [-7.78, 0.84, 8.11], [-7.54, -0.37, 8.14], [-4.99, 5.42, 8.17], [-4.86, 3.79, 8.7], [-8.01, 3.5, 8.98], [-5.57, 3.74, 10.32], [-7.25, 4.1, 10.43], [-5.11, -1.2, 10.62], [-5.05, -0.04, 10.92], [-5.06, 1.13, 11.2], [-4.83, 2.79, 11.54], [-8.0, 3.19, 11.7], [-5.57, 3.17, 13.05], [-7.25, 2.82, 13.21], [-7.53, 1.2, 13.59], [-7.5, 0.0, 13.73], [-2.69, -1.2, 13.87], [-4.83, 4.15, 14.26], [-5.57, -3.17, 14.41], [-5.57, 3.8, 15.78], [-7.25, 4.15, 15.93], [-5.11, -1.2, 16.32], [-5.08, 0.0, 16.46], [-5.11, 1.2, 16.6], [-4.83, 2.82, 16.98], [-7.99, 3.17, 17.14], [-5.57, 3.17, 18.5], [-7.25, 2.82, 18.65], [-7.53, 1.2, 19.04], [-7.5, 0.0, 19.18], [-2.69, -1.2, 19.32], [-4.83, 4.15, 19.71], [-5.57, -3.17, 19.86], [-5.57, 3.79, 21.22], [-7.25, 4.15, 21.37], [-5.07, -1.19, 21.73], [-5.12, -0.0, 21.91], [-5.23, 1.18, 22.1], [-4.88, 2.79, 22.44], [-8.0, 3.21, 22.6], [-5.58, 3.18, 23.96], [-7.28, 3.14, 24.17], [-7.68, 1.57, 24.85], [-7.58, 0.37, 24.66], [-4.75, 5.55, 24.91], [-4.62, 3.8, 25.27], [-5.55, -2.75, 25.27], [-12.82, -4.29, 7.68], [-2.22, 2.33, 8.18], [-2.95, 0.84, 8.11], [-2.7, -0.37, 8.14], [-12.24, -1.54, 8.17], [-12.11, -3.18, 8.7], [-3.17, 3.5, 8.98], [-12.83, -3.23, 10.32], [-2.42, 4.1, 10.43], [-2.69, 5.76, 10.62], [-0.22, -0.04, 10.92], [-12.32, -5.84, 11.2], [-12.08, -4.18, 11.54], [-3.16, 3.19, 11.7], [-12.82, -3.8, 13.05], [-2.41, 2.82, 13.21], [-2.69, 1.2, 13.59], [-2.66, 0.0, 13.73], [-12.36, -1.2, 13.87], [-12.08, -2.82, 14.26], [-3.15, 3.8, 14.41], [-12.82, -3.17, 15.78], [-2.41, 4.15, 15.93], [-2.69, 5.77, 16.32], [-0.24, 0.0, 16.46], [-12.36, -5.77, 16.6], [-12.08, -4.15, 16.98], [-3.15, 3.17, 17.14], [-12.82, -3.8, 18.5], [-2.41, 2.82, 18.65], [-2.69, 1.2, 19.04], [-2.66, 0.0, 19.18], [-12.36, -1.2, 19.32], [-12.08, -2.82, 19.71], [-3.15, 3.8, 19.86], [-12.83, -3.21, 21.22], [-2.42, 4.11, 21.38], [-2.7, 5.74, 21.83], [-0.13, -0.04, 21.92], [-12.12, -5.81, 22.04], [-12.0, -4.16, 22.4], [-3.16, 3.04, 22.52], [-12.82, -3.77, 23.9], [-2.37, 2.63, 23.99], [-2.18, 0.91, 24.25], [-2.24, -0.28, 24.52], [-12.3, -0.93, 24.23], [-12.09, -2.51, 24.81], [-3.06, 3.25, 25.36], [-7.99, -4.29, 7.68], [-9.48, -4.64, 8.18], [-12.62, 0.84, 8.11], [-12.38, -0.37, 8.14], [-7.4, -1.54, 8.17], [-7.27, -3.18, 8.7], [-10.42, -3.47, 8.98], [-7.99, -3.23, 10.32], [-9.67, -2.87, 10.43], [-9.94, -1.2, 10.62], [-9.89, -0.04, 10.92], [-9.9, 1.13, 11.2], [-9.67, 2.79, 11.54], [-10.42, -3.78, 11.7], [-7.99, -3.8, 13.05], [-9.66, -4.15, 13.21], [-12.36, 1.2, 13.59], [-12.33, 0.0, 13.73], [-7.53, -1.2, 13.87], [-7.25, -2.82, 14.26], [-10.41, -3.17, 14.41], [-7.99, -3.17, 15.78], [-9.66, -2.82, 15.93], [-9.94, -1.2, 16.32], [-9.91, 0.0, 16.46], [-9.94, 1.2, 16.6], [-7.25, -4.15, 16.98], [-10.41, -3.8, 17.14], [-7.99, -3.8, 18.5], [-9.66, -4.15, 18.65], [-12.36, 1.2, 19.04], [-12.33, 0.0, 19.18], [-7.53, -1.2, 19.32], [-7.25, -2.82, 19.71], [-10.41, -3.17, 19.86], [-7.99, -3.15, 21.23], [-9.65, -2.72, 21.36], [-9.88, -1.06, 21.63], [-9.92, 0.1, 21.98], [-10.01, 1.24, 22.35], [-7.28, -4.05, 22.54], [-10.38, -3.64, 22.61], [-8.01, -3.53, 24.04], [-9.69, -3.84, 24.21], [-10.0, -5.51, 24.61], [-12.35, 0.28, 24.41], [-7.58, -0.82, 24.51], [-7.2, -2.4, 25.15], [-10.54, -2.88, 25.31], [-8.26, 2.4, 42.65], [-6.17, 3.51, 42.71], [-5.97, -1.84, 42.7], [-7.38, -0.82, 40.92], [-7.17, 1.63, 40.83], [-7.16, -3.6, 40.81], [-8.2, 2.36, 38.79], [-5.99, 3.39, 38.83], [-5.96, -1.86, 38.84], [-7.33, -0.87, 36.86], [-7.12, 1.6, 36.86], [-7.16, -3.6, 36.86], [-8.19, 2.37, 34.9], [-5.98, 3.39, 34.9], [-5.95, -1.87, 34.9], [-7.33, -0.87, 32.93], [-7.12, 1.6, 32.93], [-7.16, -3.6, 32.93], [-8.16, 2.38, 30.96], [-6.0, 3.42, 31.03], [-5.96, -1.87, 31.07], [-7.28, -0.92, 28.94], [-7.06, 1.77, 28.99], [-7.34, -3.68, 29.28], [-8.48, 2.52, 27.2], [-5.41, 3.64, 26.68], [-5.24, -2.39, 28.35], [-10.68, -1.08, 42.65], [-8.59, 0.03, 42.71], [-10.81, 1.65, 42.7], [-9.79, -4.31, 40.92], [-9.59, -1.86, 40.83], [-12.0, -0.11, 40.81], [-10.62, -1.13, 38.79], [-8.41, -0.09, 38.83], [-10.79, 1.62, 38.84], [-9.75, -4.35, 36.86], [-9.53, -1.89, 36.86], [-11.99, -0.12, 36.86], [-10.61, -1.12, 34.9], [-8.4, -0.09, 34.9], [-10.78, 1.62, 34.9], [-9.75, -4.35, 32.93], [-9.53, -1.89, 32.93], [-11.99, -0.12, 32.93], [-10.63, -1.16, 30.91], [-8.41, -0.14, 30.89], [-10.97, 1.48, 30.89], [-9.72, -4.4, 28.98], [-9.66, -2.0, 28.9], [-12.09, -0.35, 28.81], [-10.2, -0.97, 26.94], [-8.43, 0.17, 27.32], [-10.78, 1.51, 27.24], [-1.01, 2.4, 42.65], [-11.01, -3.46, 42.71], [-13.23, -1.84, 42.7], [-2.54, 6.15, 40.92], [-12.01, -5.34, 40.83], [-2.33, 3.37, 40.81], [-0.95, 2.36, 38.79], [-10.83, -3.58, 38.83], [-13.21, -1.86, 38.84], [-2.5, 6.1, 36.86], [-11.95, -5.37, 36.86], [-2.32, 3.36, 36.86], [-0.94, 2.37, 34.9], [-10.82, -3.58, 34.9], [-13.2, -1.87, 34.9], [-2.5, 6.1, 32.93], [-11.95, -5.37, 32.93], [-2.32, 3.36, 32.93], [-0.93, 2.39, 30.94], [-10.81, -3.61, 30.95], [-13.22, -1.89, 30.97], [-2.55, 6.14, 28.96], [-11.94, -5.23, 28.81], [-2.28, 3.47, 28.85], [-1.4, 2.1, 26.99], [-7.82, -2.52, 26.65], [-12.85, -2.36, 26.3], [-3.43, -1.08, 42.65], [-1.34, 0.03, 42.71], [-3.55, 1.65, 42.7], [-4.96, 2.66, 40.92], [-4.76, 5.11, 40.83], [-4.75, -0.11, 40.81], [-3.37, -1.13, 38.79], [-1.16, -0.09, 38.83], [-3.54, 1.62, 38.84], [-4.91, 2.62, 36.86], [-4.7, 5.08, 36.86], [-4.74, -0.12, 36.86], [-3.35, -1.12, 34.9], [-1.15, -0.09, 34.9], [-3.53, 1.62, 34.9], [-4.91, 2.62, 32.93], [-4.7, 5.08, 32.93], [-4.74, -0.12, 32.93], [-3.43, -1.14, 31.0], [-1.12, -0.04, 30.91], [-3.5, 1.76, 30.91], [-4.96, 2.7, 28.99], [-4.78, 5.1, 29.07], [-4.85, -0.01, 29.21], [-3.55, -1.06, 27.23], [-1.37, -0.08, 27.22], [-3.62, 1.38, 27.42]], "largest_force_eV_per_A": 0.067}, "notes_on_the_results": {"warnings": ["In the slab of LaOF, the elements' potentials have shifted from the bulk's by amounts that differ by 0.33 eV, and their mean places its edges.", "The joined cell has rearranged, moving an atom of O in LaOF by 3.2 Å, and another search could end elsewhere."]}, "run_times": ["structure search with the learned potential PET-MAD and D3 (255 atoms): 805 s on 16 vCPUs (Intel Xeon).", "r²SCAN+rVV10 potentials and edges of a bulk crystal in our DFT code, 2 runs (6 to 14 atoms): 4 to 5 s each on 16 vCPUs (AMD EPYC).", "HSE06 band edges of a bulk crystal in our DFT code, 2 runs (6 to 14 atoms): 8 to 16 s each on 16 vCPUs (AMD EPYC).", "r²SCAN+rVV10 relaxation of a slab in our DFT code, 3 runs (108 to 255 atoms): 35 to 799 s each on 16 vCPUs (AMD EPYC, Intel Xeon).", "r²SCAN+rVV10 single point of a slab in our DFT code, 3 runs (108 to 255 atoms): 69 to 447 s each on 16 vCPUs (AMD EPYC, Intel Xeon)."]}